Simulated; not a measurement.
{"formula": "WRu4Al3", "space_group": "I4/mmm", "property": "Bader charges", "method": {"name": "r²SCAN, with Bader's analysis of the density", "program": "our DFT code", "known_error": "In our tests on over 100 crystals, our DFT code's and VASP's mean charges of an element differed by 0.01 e in the median, and by about 0.3 e at most, in perchlorates, where our DFT code's match a calculation with all the electrons."}, "notes": ["Sites are numbered by element in the order of the structure's list, and are given only where an element's atoms differ by 0.05 e or more.", "A Bader charge is not an oxidation state: in a salt it's usually smaller, and in an alloy it also counts how the atoms share the space.", "Our own script averages the atoms' charges, and gives any maximum of the density on a bond between two like atoms of a non-metal or metalloid to those atoms.", "Electrons between the atoms, as in an electride, count as an atom's unless the density has a maximum there.", "The values leave out spin–orbit coupling."], "structure": {"cell": {"a": 4.262, "c": 12.036}, "sites": [["W", "2a", 0, 0, 0], ["Ru", "8g", 0, 0.5, 0.1256], ["Al", "2b", 0, 0, 0.5], ["Al", "4e", 0, 0, 0.2524]], "relaxed_in": "r²SCAN", "starting_structure": "a guess, made by putting other elements into another crystal's structure, and relaxing or resizing it with learned potentials"}, "values": {"mean_charges_e": {"W": 0.9, "Ru": -1.76, "Al": 2.05}, "charges_of_unlike_sites_e": {"Al1": 2.1, "Al2": 2.03}, "mean_basin_volumes_Å3": {"W": 13.4, "Ru": 20.2, "Al": 5.1}}, "ground_state": {"method": "r²SCAN", "program": "our DFT code", "energy_above_hull_meV_per_atom": 0, "magnetic_order": "none"}, "run_times": {"this_property": ["Our DFT code, r²SCAN single point with Bader charges (8 atoms, 800 k-points): 29 s on 4 vCPUs (AMD EPYC)."]}}